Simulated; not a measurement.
{"series": "Adsorption of Hacac on amorphous HfO₂, beyond DFT", "what_changes": "how the surface is ended", "about": "These values are gathered from the members' own records, and the series may have further members that aren't given here. A pair of members is compared in the methods that have both. The methods disagree on it if two put it in opposite orders, each by more than any stated margin, and it's otherwise too close to tell if one is within that margin. Signs are counted likewise. A percentage is null where the mean size is within the margin. Agreement between methods doesn't show that they're right.", "quantities": [{"quantity": "adsorption energy, in eV", "methods_and_checks": ["Plane-wave PAW DFT, with one adsorbate in a periodic slab's cell. A learned potential proposed the poses, r²SCAN+rVV10 relaxed the best, and the other functionals took its lowest structure, which they relaxed again on metals and left as it was elsewhere, so another form may be lower in them. Each value is for the lowest structure found in which the adsorbate stays whole, counted from the clean slab and the free adsorbate, and is negative for binding. A member that reacted in every start, or in effect in its lowest structure, is missing. Reactions weren't searched for and no barrier was calculated, so a member with no remark on a lower product may be only metastable too. Members can also differ in their cell, as each one's coverage shows, and unlike surfaces in their slab's thickness and in how fully they're ended. The methods beyond DFT are single points on r²SCAN+rVV10's structures. The RPA takes the whole slab and PBEsol's orbitals, and rSE adds renormalised single excitations. A CCSD(T)-corrected value is RPA+rSE's on the slab, or failing that r²SCAN+rVV10's, plus CCSD(T)'s difference from it on a capped cluster."], "members": [{"member": "amorphous HfO₂ with 6.7 F per nm²", "note": "0.8 per nm²; O bonded to the surface's Hf at 2.29 Å, reaching below the outermost atoms; counted from a metastable form of the clean slab; in r²SCAN+rVV10 its class is unchecked against measurements; in RPA+rSE its class is unchecked against measurements", "RPA+rSE": -1.7, "RPA": -1.5, "r²SCAN+rVV10": -1.71, "rev-vdW-DF2": -1.43, "RPBE-D3": -1.34, "HSE06-D3": -1.72, "ωB97M-V": -1.81}, {"member": "amorphous HfO₂ with 6.7 OH per nm²", "note": "0.8 per nm²; O bonded to the surface's Hf at 2.37 Å, reaching below the outermost atoms; in r²SCAN+rVV10 its class is unchecked against measurements; in RPA+rSE its class is unchecked against measurements", "RPA+rSE": -1.41, "RPA": -1.17, "r²SCAN+rVV10": -1.41, "rev-vdW-DF2": -1.16, "RPBE-D3": -1.2, "HSE06-D3": -1.46, "ωB97M-V": -1.53}], "agreement": {"margin": 0.05, "all methods": {"on_each_member's_sign": {"agree": 2, "disagree": 0}, "on_each_pair's_order": {"agree": 1, "disagree": 0}}, "RPA against RPA+rSE": {"on_each_member's_sign": {"agree": 2, "disagree": 0}, "on_each_pair's_order": {"agree": 1, "disagree": 0}, "mean_difference": 0.22, "mean_absolute_difference_as_percent_of_the_mean_size": 14.1, "mean_absolute_difference_in_changes_between_members_as_percent_of_their_mean_size": 13.8}, "r²SCAN+rVV10 against RPA+rSE": {"on_each_member's_sign": {"agree": 2, "disagree": 0}, "on_each_pair's_order": {"agree": 1, "disagree": 0}, "mean_difference": -0.005, "mean_absolute_difference_as_percent_of_the_mean_size": 0.3, "mean_absolute_difference_in_changes_between_members_as_percent_of_their_mean_size": 3.4}, "rev-vdW-DF2 against RPA+rSE": {"on_each_member's_sign": {"agree": 2, "disagree": 0}, "on_each_pair's_order": {"agree": 1, "disagree": 0}, "mean_difference": 0.26, "mean_absolute_difference_as_percent_of_the_mean_size": 16.7, "mean_absolute_difference_in_changes_between_members_as_percent_of_their_mean_size": 6.9}, "RPBE-D3 against RPA+rSE": {"on_each_member's_sign": {"agree": 2, "disagree": 0}, "on_each_pair's_order": {"agree": 1, "disagree": 0}, "mean_difference": 0.285, "mean_absolute_difference_as_percent_of_the_mean_size": 18.3, "mean_absolute_difference_in_changes_between_members_as_percent_of_their_mean_size": 51.7}, "HSE06-D3 against RPA+rSE": {"on_each_member's_sign": {"agree": 2, "disagree": 0}, "on_each_pair's_order": {"agree": 1, "disagree": 0}, "mean_difference": -0.035, "mean_absolute_difference_as_percent_of_the_mean_size": 2.3, "mean_absolute_difference_in_changes_between_members_as_percent_of_their_mean_size": 10.3}, "ωB97M-V against RPA+rSE": {"on_each_member's_sign": {"agree": 2, "disagree": 0}, "on_each_pair's_order": {"agree": 1, "disagree": 0}, "mean_difference": -0.115, "mean_absolute_difference_as_percent_of_the_mean_size": 7.4, "mean_absolute_difference_in_changes_between_members_as_percent_of_their_mean_size": 3.4}}}]}